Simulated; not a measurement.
{"series": "The clean faces of NbSi2 in P6_422 (181)", "what_changes": "the face and its ending", "about": "These values are gathered from the members' own records, and the series may have further members that aren't given here. A pair of members is compared in the methods that have both. The methods disagree on it if two put it in opposite orders, each by more than any stated margin, and it's otherwise too close to tell if one is within that margin. Signs are counted likewise. A percentage is null where the mean size is within the margin. Agreement between methods doesn't show that they're right.", "quantities": [{"quantity": "the surface energy, in J/m²", "methods_and_checks": ["Plane-wave PAW DFT, with no Hubbard U or spin–orbit coupling. rev-vdW-DF2 made the structures, and the other functionals are single points on those. Each energy had a search for lower electronic states, and is extrapolated to no smearing. optB88-vdW is close kin to rev-vdW-DF2, so their agreement shows little, and RPBE has no dispersion, which leaves layered and molecular crystals strained or unbound. Each slab is at least 12 Å thick, with the same ending on both sides and its middle held, and was shaken and relaxed in the face's smallest cell, so no larger reconstruction was searched. optB88-vdW and RPBE have spin on a slab only where rev-vdW-DF2 found a moment. Only up to nine faces with the smallest cells were tried, and none whose two sides can't be alike. Surface energies are at the middle of the range of chemical potentials, whose limits are where the film lies beside its neighbours among the solids that were calculated, by each functional's static energies. The indices are those of a cell with sides of 4.810, 4.810 and 6.607 Å. These surface energies and work functions haven't been checked against measurements."], "members": [{"member": "(10-12), ending 5, whose outer planes as cut, with their depths in Å, are Si2 0.0; Si 0.5; NbSi 0.9; Nb 1.3", "rev-vdW-DF2": 2.1, "r²SCAN+rVV10": 2.23, "optB88-vdW": 1.94, "RPBE": 1.75}, {"member": "(10-10), ending 6, whose outer planes as cut, with their depths in Å, are Si2 0.0; Si 0.7; Nb2 1.4; Si 2.2", "rev-vdW-DF2": 2.14, "r²SCAN+rVV10": 2.28, "optB88-vdW": 2.0, "RPBE": 1.81}, {"member": "(11-21), ending 3, whose outer planes as cut, with their depths in Å, are NbSi 0.0; Si 0.1; NbSi2 0.4; NbSi 0.8", "rev-vdW-DF2": 2.15, "r²SCAN+rVV10": 2.28, "optB88-vdW": 1.99, "RPBE": 1.78}, {"member": "(10-11), ending 6, whose outer planes as cut, with their depths in Å, are Si 0.0; Si 0.1; Si 0.7; NbSi 1.2", "rev-vdW-DF2": 2.19, "r²SCAN+rVV10": 2.33, "optB88-vdW": 2.01, "RPBE": 1.85}, {"member": "(10-12), ending 4, whose outer planes as cut, with their depths in Å, are Si 0.0; Si2 0.5; Si 0.9; NbSi 1.3", "rev-vdW-DF2": 2.21, "r²SCAN+rVV10": 2.37, "optB88-vdW": 2.05, "RPBE": 1.86}, {"member": "(11-20), ending 2, whose outer planes as cut, with their depths in Å, are Si2 0.0; Nb2Si2 0.1; NbSi2 1.3; Si2 2.4", "rev-vdW-DF2": 2.21, "r²SCAN+rVV10": 2.33, "optB88-vdW": 2.04, "RPBE": 1.83}, {"member": "(10-11), ending 5, whose outer planes as cut, with their depths in Å, are Si 0.0; Si 0.6; Si 0.7; Si 1.3", "rev-vdW-DF2": 2.23, "r²SCAN+rVV10": 2.43, "optB88-vdW": 2.08, "RPBE": 1.9}, {"member": "(10-11), ending 1, whose outer planes as cut, with their depths in Å, are Si 0.0; NbSi 0.5; Nb 1.1; NbSi 1.7", "rev-vdW-DF2": 2.31, "r²SCAN+rVV10": 2.41, "optB88-vdW": 2.1, "RPBE": 1.92}, {"member": "(11-20), ending 1, whose outer planes as cut, with their depths in Å, are NbSi2 0.0; Nb2Si2 1.2; Si2 1.3; NbSi2 2.4", "rev-vdW-DF2": 2.37, "r²SCAN+rVV10": 2.49, "optB88-vdW": 2.19, "RPBE": 1.98}, {"member": "(10-10), ending 3, whose outer planes as cut, with their depths in Å, are Si 0.0; Si2 0.7; Nb 1.3; Si2 2.0", "rev-vdW-DF2": 2.38, "r²SCAN+rVV10": 2.58, "optB88-vdW": 2.26, "RPBE": 2.04}, {"member": "(10-11), ending 4, whose outer planes as cut, with their depths in Å, are NbSi 0.0; Si 0.5; Si2 1.2; Si 1.8", "rev-vdW-DF2": 2.4, "r²SCAN+rVV10": 2.56, "optB88-vdW": 2.24, "RPBE": 2.03}, {"member": "(10-10), ending 4, whose outer planes as cut, with their depths in Å, are Si2 0.0; Nb 0.7; Si2 1.3; Si 2.0", "rev-vdW-DF2": 2.43, "r²SCAN+rVV10": 2.61, "optB88-vdW": 2.27, "RPBE": 2.08}, {"member": "(0001), whose outer planes as cut, with their depths in Å, are NbSi2 0.0; NbSi2 2.2; NbSi2 4.4; NbSi2 6.6", "rev-vdW-DF2": 2.5, "r²SCAN+rVV10": 2.65, "optB88-vdW": 2.33, "RPBE": 2.09}, {"member": "(10-12), ending 3, whose outer planes as cut, with their depths in Å, are NbSi 0.0; Si 0.4; Si 0.8; Si 0.9", "note": "Its atoms moved far, so it's no longer the ending that was cut.", "rev-vdW-DF2": 2.5, "r²SCAN+rVV10": 2.58, "optB88-vdW": 2.31, "RPBE": 2.11}, {"member": "(10-10), ending 5, whose outer planes as cut, with their depths in Å, are Nb 0.0; Si2 0.7; Si 1.3; Nb2 2.1", "rev-vdW-DF2": 2.66, "r²SCAN+rVV10": 2.81, "optB88-vdW": 2.45, "RPBE": 2.28}, {"member": "(11-21), ending 2, whose outer planes as cut, with their depths in Å, are NbSi 0.0; Si 0.1; Si 1.5; NbSi 1.6", "rev-vdW-DF2": 2.66, "r²SCAN+rVV10": 2.81, "optB88-vdW": 2.47, "RPBE": 2.27}, {"member": "(11-21), ending 1, whose outer planes as cut, with their depths in Å, are NbSi2 0.0; Si 0.3; NbSi 0.4; Si 1.8", "rev-vdW-DF2": 2.69, "r²SCAN+rVV10": 2.85, "optB88-vdW": 2.5, "RPBE": 2.3}, {"member": "(10-12), ending 6, whose outer planes as cut, with their depths in Å, are Si 0.0; NbSi 0.4; Nb 0.8; NbSi 1.3", "rev-vdW-DF2": 2.71, "r²SCAN+rVV10": 2.88, "optB88-vdW": 2.5, "RPBE": 2.31}, {"member": "(10-10), ending 1, whose outer planes as cut, with their depths in Å, are Si 0.0; Nb2 0.8; Si 1.5; Si2 2.2", "rev-vdW-DF2": 2.73, "r²SCAN+rVV10": 2.88, "optB88-vdW": 2.51, "RPBE": 2.32}, {"member": "(10-11), ending 2, whose outer planes as cut, with their depths in Å, are NbSi 0.0; Nb 0.6; NbSi 1.2; Si 1.7", "rev-vdW-DF2": 2.79, "r²SCAN+rVV10": 2.9, "optB88-vdW": 2.55, "RPBE": 2.38}, {"member": "(10-12), ending 2, whose outer planes as cut, with their depths in Å, are Nb 0.0; Nb 0.4; Si 0.5; Si 0.8", "rev-vdW-DF2": 2.89, "r²SCAN+rVV10": 3.06, "optB88-vdW": 2.68, "RPBE": 2.5}, {"member": "(10-12), ending 1, whose outer planes as cut, with their depths in Å, are NbSi 0.0; Nb 0.5; NbSi 0.9; Si 1.3", "rev-vdW-DF2": 2.96, "r²SCAN+rVV10": 3.12, "optB88-vdW": 2.72, "RPBE": 2.55}, {"member": "(10-11), ending 3, whose outer planes as cut, with their depths in Å, are Nb 0.0; NbSi 0.6; Si 1.1; Si 1.7", "rev-vdW-DF2": 2.97, "r²SCAN+rVV10": 3.13, "optB88-vdW": 2.76, "RPBE": 2.56}, {"member": "(10-10), ending 2, whose outer planes as cut, with their depths in Å, are Nb2 0.0; Si 0.8; Si2 1.4; Nb 2.1", "rev-vdW-DF2": 3.25, "r²SCAN+rVV10": 3.37, "optB88-vdW": 3.0, "RPBE": 2.81}], "agreement": {"margin": 0.03, "all methods": {"on_each_member's_sign": {"agree": 24, "disagree": 0}, "on_each_pair's_order": {"agree": 244, "disagree": 0, "too_close_to_tell": 32}}, "r²SCAN+rVV10 against rev-vdW-DF2": {"on_each_member's_sign": {"agree": 24, "disagree": 0}, "on_each_pair's_order": {"agree": 251, "disagree": 0, "too_close_to_tell": 25}, "mean_difference": 0.146, "mean_absolute_difference_as_percent_of_the_mean_size": 5.8, "mean_absolute_difference_in_changes_between_members_as_percent_of_their_mean_size": 9.2}, "optB88-vdW against rev-vdW-DF2": {"on_each_member's_sign": {"agree": 24, "disagree": 0}, "on_each_pair's_order": {"agree": 253, "disagree": 0, "too_close_to_tell": 23}, "mean_difference": -0.187, "mean_absolute_difference_as_percent_of_the_mean_size": 7.4, "mean_absolute_difference_in_changes_between_members_as_percent_of_their_mean_size": 10.7}, "RPBE against rev-vdW-DF2": {"on_each_member's_sign": {"agree": 24, "disagree": 0}, "on_each_pair's_order": {"agree": 252, "disagree": 0, "too_close_to_tell": 24}, "mean_difference": -0.38, "mean_absolute_difference_as_percent_of_the_mean_size": 15.1, "mean_absolute_difference_in_changes_between_members_as_percent_of_their_mean_size": 9.4}}}]}